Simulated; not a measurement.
{"formula": "BaZr4(AsO4)6", "space_group": "R-3", "property": "effective masses", "method": {"name": "r²SCAN without spin–orbit coupling or phonons, as the bare bands' conductivity masses, averaged over each edge's carriers at 300 K", "program": "The DFT code and BoltzTraP2 26.3.1"}, "notes": ["A carrier's mass is the harmonic mean over directions.", "The distance to the next band is the least at one k-point, among the states within 0.1 eV of the edge.", "A density-of-states mass gives the effective density of states at 300 K, and can lie under the conductivity mass where a band isn't parabolic.", "Coordinates of k are in the reciprocal axes of the conventional cell.", "The remaining notes are on the crystal's structure and ground state.", "The gap in r²SCAN is typically 20 to 30% too narrow, by our tests."], "caution": "Some of these results are doubtful; see the notes after them.", "structure": {"cell": {"a": 8.923, "c": 24.765}, "sites": [["Ba", "3a", 0, 0, 0], ["Zr", "6c", 0, 0, 0.1481], ["Zr", "6c", 0, 0, 0.3527], ["As", "18f", 0.0036, 0.2845, 0.7484], ["O", "18f", 0.0151, 0.1854, 0.0906], ["O", "18f", 0.0167, 0.8193, 0.1934], ["O", "18f", 0.0736, 0.2184, 0.3978], ["O", "18f", 0.0856, 0.2192, 0.6984]], "relaxed_in": "r²SCAN", "starting_structure": "a guess, made by putting other elements into another crystal's structure, and relaxing or resizing it with learned potentials"}, "values": {"electron_mass_mₑ": 3.2, "electron_masses_by_direction_mₑ": {"in the ab plane": 2.3, "along c": 15}, "electron_density_of_states_mass_mₑ": 7.2, "effective_density_of_conduction_states_at_300_K_per_cm3": 4.9e+20, "conduction_bottom_at": "near k = (0.6, −0.38, 0.51)", "distance_to_the_next_conduction_band_eV": 0.01, "hole_mass_mₑ": 27, "hole_masses_by_direction_mₑ": {"in the ab plane": 30, "along c": 22}, "hole_density_of_states_mass_mₑ": 22, "effective_density_of_valence_states_at_300_K_per_cm3": 2.6e+21, "valence_top_at": "Γ", "distance_to_the_next_valence_band_eV": 0.0}, "ground_state": {"method": "r²SCAN", "program": "dft", "energy_above_hull_meV_per_atom": 0, "magnetic_order": "none"}, "notes_on_the_results": {"notes": ["Two bands meet at the valence top, to within 5 meV."], "on_the_method": {"known_error": "We have no test on bands as narrow as its electrons' and holes', whose masses depend strongly on the functional, and whose real carriers often hop as small polarons."}}, "run_times": {"this_property": ["r²SCAN single point with band energies, 6 runs (35 atoms, 16 k-points): from 12 s (bands at 19 k-points) to 2.4 min (bands at 320 k-points) on 16 vCPUs (AMD EPYC), summing to 6.9 min.", "r²SCAN single point with band energies (35 atoms, 16 k-points, bands at 2 k-points): 12 s on 4 vCPUs (AMD EPYC).", "BoltzTraP2, band interpolation and Boltzmann transport (35 atoms, 18 bands, 425 irreducible k-points): 20 s on 4 vCPUs (Intel Xeon).", "Together these used 1.9 vCPU-hours."]}}